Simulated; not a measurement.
{"step": "AlBrI2* → AlBrI* + I*", "face": "D0₂₃-ZrAl₃(110)", "method": "r²SCAN+rVV10 single points in two plane-wave PAW programs, our DFT code and VASP 6.6.1 (at 600 eV, mostly on its GW or hard potentials, with real-space projectors and from a rough start in RPBE), on a saddle and the minima on its two sides, as rev-vdW-DF2 made them from a learned potential's path. They share the slab of 84 atoms, the k-mesh and the smearing. Both values are without spin, so that they can be compared. rev-vdW-DF2 found no moment at the saddle, though r²SCAN may have a lower, magnetic state. The minima needn't be the lowest states of the reactants and products, and a star marks what is adsorbed. This tests the programs, and says nothing of the functional's own error.", "bonded": {"before": "Al to 4 Al and 1 Zr; Br to 1 Al; I to 1 Al (×2)", "top": "Al to 4 Al and 1 Zr; Br to 1 Al; I to 1 Al", "after": "Al to 4 Al and 1 Zr; Br to 1 Al; I to 2 Al; I to 1 Al"}, "top_above_the_minimum_before_it_eV": {"our DFT code": 0.029, "VASP": 0.029, "difference": "0.000 eV, of values near zero"}, "top_above_the_minimum_after_it_eV": {"our DFT code": 0.23, "VASP": 0.233, "difference": "0.003 eV, 1.3% of their mean size"}, "run_times": ["r²SCAN+rVV10 single point on a slab in our DFT code, with a search for lower electronic states, 3 runs (88 atoms): 158 to 261 s each on 16 vCPUs (Intel Xeon)."]}